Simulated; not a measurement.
{"property": "how strain changes a point defect's energies", "host": "β-Ga2O3", "formula": "Ga2O3", "defect": "a vacancy of Ga", "symbol": "v_Ga", "method": "Plane-wave PAW DFT, in a supercell of 170 sites with one k-point away from Γ, Gaussian smearing of 0.01 eV and no symmetry, at 0 K and without vibrations, dispersion or spin–orbit coupling. Each charge starts from its own lowest site, structure and spin, which a search of many sites, rebonded shapes and random moves had found in r²SCAN and HSE06, without strain and with an older build. HSE06 relaxed the atoms to 0.005 eV/Å without strain, and to 0.01 at each strain of the series. DD-r²SCAN and r²SCAN each moved the atoms again, without strain. Each method has its own lattice and elastic constants, and its cutoff's middle is 510 eV in HSE06, 570 eV in DD-r²SCAN and 570 eV in r²SCAN. DD-r²SCAN is a dielectric-dependent global hybrid on r²SCAN, whose 26.5% of exact exchange is the inverse of r²SCAN's optical permittivity. G₀W₀ gives only the slope of the host's gap, on r²SCAN's orbitals and lattice and among 4×2×2 k-points, and warned that its gap or screening isn't converged. Each relaxed cell was searched for lower electronic states. A strained one starts from the unstrained structure and magnetic order, so another form may come lower under strain. Dipoles come from the stress less the perfect supercell's, averaged over the defect's own symmetry. Charged formation energies have Kumagai and Oba's correction, with r²SCAN's static permittivity and its slope in the strain. Their dipoles take the band edge's own slope, in place of the program's estimated offset.", "known_error": "Against measurements, and as a share of their mean size, HSE06 missed the volumes of 12 dopants in Si, Ge, GaAs and diamond by 20% on average, the pressure shifts of 16 levels in Si, Ge, GaAs and InP by 19%, and the traceless dipoles of 6 defects in Si and diamond by 26%, with every clear sign right. Most of those levels' shifts are largely the band's own. No other host was checked, and so no oxide or nitride.", "definitions": "Strain and stress are positive in tension. The conventional cell's a lies along x and its b in the plane of x and y, and tensors are listed as xx, yy, zz, yz, xz and xy. The elastic dipole is minus the formation energy's slope in the strain, with the atoms' chemical potentials fixed. The relaxation volume is that energy's slope in the pressure, where 1 Å³ is 6.24 meV/GPa. It's the crystal's change of volume at a fixed number of sites. An atom's listed neighbours are only its nearest, and may leave out bonds that are over about a tenth longer. So these volumes and the series leave out the new site that a vacancy's atom may take elsewhere, which its formation volume and enthalpy would include. A charged defect's values depend on where its electrons go, and have the Fermi level tied to the valence band's top unless they name the conduction band. Where a strain splits either edge, dipoles and slopes take its mean, while the series takes the highest valence state and the lowest conduction one. Under biaxial strain the crystal is a film on the named plane with a free face, and under uniaxial stress a bar along the named direction with free sides, both by linear elasticity. The values hold only for the printed form and its copies under the host's symmetry. Any form on an unlike site or along an unlike bond wasn't strained, though it can lie close in energy and have slopes of the other sign.", "notes": ["By the search it can also take the charge -2, -1, +1 and +2, at which it wasn't strained."], "host_crystal": {"space_group": "C2/m", "a_b_c_Å": {"HSE06": [12.279, 3.042, 5.808], "DD-r²SCAN": [12.163, 3.017, 5.77], "r²SCAN": [12.256, 3.04, 5.809]}, "β_in_HSE06_degrees": 103.8, "volume_per_atom_Å3": {"HSE06": 10.53, "DD-r²SCAN": 10.28, "r²SCAN": 10.51}, "bulk_modulus_GPa": {"HSE06": 181, "DD-r²SCAN": 197, "r²SCAN": 181}, "elastic_constants_in_HSE06_GPa": {"C11": 246, "C12": 127, "C13": 135, "C15": -19, "C22": 357, "C23": 81, "C25": 14, "C33": 358, "C35": 8, "C44": 52, "C46": 18, "C55": 76, "C66": 99}, "band_gap_eV": {"HSE06": 4.19, "DD-r²SCAN": 5.74, "r²SCAN": 3.02}, "gap_under_pressure_meV_per_GPa": {"HSE06": 46.3, "DD-r²SCAN": 44.7, "r²SCAN": 45.0, "G₀W₀": 53.8}, "dipole_to_add_per_unit_charge_for_the_conduction_band_in_HSE06_eV": [8.4, 7.8, 9.0, 0.0, -0.6, 0.0]}, "states": [{"charge": -3, "net_spin_μB": 0, "structure_in_HSE06": {"point_group_within_0.1_Å": "2/m", "in_words": "One Ga lies between the sites, with 6 O at 1.93 to 2.02 Å. A site of Ga, which in the perfect crystal has 4 neighbours at a mean 1.84 Å, is empty, with 4 O at 1.84 to 2.03 Å from its middle. A second has the same distances.", "nearest_atoms_Å": ["Ga 0.00 0.00 0.00", "O -0.29 -1.46 1.36", "O 0.28 1.46 -1.36", "O 0.28 -1.47 -1.36", "O -0.29 1.47 1.36", "O -1.80 0.01 -0.69", "O 1.80 -0.01 0.69", "O -2.84 -0.01 2.58", "O 2.83 0.01 -2.59"]}, "Bader_charges_and_volumes_in_HSE06": "Ga +2.03 e and 6.9 Å³; the perfect host's Ga +2.01 e and 7.7 Å³; the perfect host's O -1.34 e and 12.4 Å³", "elastic_dipole_eV": {"HSE06": [9.0, -5.3, 9.6, 0.0, 0.9, 0.0], "r²SCAN": [8.8, -5.5, 8.4, 0.0, 1.7, 0.0]}, "relaxation_volume_Å3": {"HSE06": 4.5, "DD-r²SCAN": 3.6, "r²SCAN": 4.1}, "relaxation_volume_with_the_Fermi_level_at_the_conduction_band_Å3": {"HSE06": -17.7, "DD-r²SCAN": -17.9, "r²SCAN": -17.5}, "slopes_of_the_formation_energy": {"meV_per_%_of_biaxial_strain": {"(0 0 1)": {"HSE06": 20, "DD-r²SCAN": 36, "r²SCAN": 17}}, "meV_per_%_of_strain_under_uniaxial_stress": {"[1 0 0]": {"HSE06": -78, "DD-r²SCAN": -80, "r²SCAN": -83}}}}], "agreement_of_the_methods": "Each of the defect's volumes and slopes has 3 methods. Of the 4 that aren't close to zero, they agree on every sign, and their range is a median 13% of the largest size.", "series_in_HSE06": {"hydrostatic_pressure": {"volume_change_%": [-1.5, 0.0, 1.5], "pressure_GPa": [2.8, 0.0, -2.63], "band_gap_eV": [4.316, 4.19, 4.065], "charge_-3": {"change_in_formation_energy_meV": [64, 0, -82], "mean_distance_from_an_empty_site_of_Ga_to_its_neighbours_less_any_that_has_left_its_site_Å": [1.883, 1.903, 1.923]}}, "biaxial_strain_on_(0 0 1)": {"strain_%": [-2.0, -1.0, 0.0, 1.0, 2.0], "stress_GPa": [-7.17, -3.62, 0.0, 3.62, 7.17], "volume_change_per_unit_strain": 1.39, "band_gap_eV": [4.386, 4.293, 4.19, 4.038, 3.861], "rise_of_the_valence_top_beyond_its_mean_slope_meV": [-2, -1, 0, 41, 98], "charge_-3": {"change_in_formation_energy_meV": [-136, -45, 0, -123, -344], "mean_distance_from_an_empty_site_of_Ga_to_its_neighbours_less_any_that_has_left_its_site_Å": [1.873, 1.887, 1.903, 1.921, 1.941]}}, "uniaxial_stress_along_[1 0 0]": {"strain_%": [-1.0, 0.0, 1.0], "stress_GPa": [-1.6, 0.0, 1.59], "volume_change_per_unit_strain": 0.39, "band_gap_eV": [4.221, 4.19, 4.157], "charge_-3": {"change_in_formation_energy_meV": [74, 0, -91], "mean_distance_from_an_empty_site_of_Ga_to_its_neighbours_less_any_that_has_left_its_site_Å": [1.899, 1.903, 1.907]}}}, "run_times": ["HSE06 relaxation and search for lower states of the perfect supercell, in the DFT code (170 atoms): 29 s on one H200.", "HSE06 relaxation and search for lower states, in the DFT code (169 atoms): 35 s on one H200.", "HSE06 relaxations and searches for lower states under strain of the perfect supercell, in the DFT code, 2 runs (170 atoms): 53 to 57 s each on one H200.", "HSE06 relaxations and searches for lower states under strain of the perfect supercell, in the DFT code (170 atoms): 91 s on one H100.", "HSE06 relaxations and searches for lower states under strain, in the DFT code (169 atoms): 178 s on one H100.", "DD-r²SCAN relaxation and search for lower states of the perfect supercell, in the DFT code (170 atoms): 42 s on one H200.", "DD-r²SCAN relaxation and search for lower states, in the DFT code (169 atoms): 41 s on one H200.", "r²SCAN relaxation and search for lower states of the perfect supercell, in the DFT code (170 atoms): 139 s on 8 vCPUs (AMD EPYC).", "r²SCAN relaxation and search for lower states, in the DFT code (169 atoms): 116 s on 8 vCPUs (AMD EPYC)."]}